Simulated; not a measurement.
{"material": "P6₃/mmc GaS(0001) on I4₁/amd TaBO₄(100)", "family": "junctions of semiconductors and insulators", "design": {"substrate": "TaBO4", "film": "GaS", "fit": 1}, "method": "One abrupt interface between two stoichiometric slabs in vacuum, at 0 K, with the film strained to the substrate. Indices are on the axes of each space group's standard setting. Each crystal was relaxed beforehand in r²SCAN+rVV10 in VASP. The learned potential PET-MAD ranked its faces and endings, and with D3 chose the arrangement, and but for magnetic metals and some other magnets set the film's thinning and inner displacements and each slab's far face, which DFT holds as they are. r²SCAN+rVV10 in our DFT code (PAW, 480 eV, dipole correction) relaxed up to 6 Å on each side of the interface, and the same atoms of each slab alone, for up to three pairs of endings. The values are those of the pair with the highest work of separation less the cost of its two cuts, which is the potential's less what the bare slabs gain in DFT. Band edges are those of the unstrained bulk crystals in HSE06, plus any spin–orbit shift from r²SCAN in VASP, lined up by the atoms' potentials in each slab's middle, and followed to the interface along any field there.", "check_against_measurements": {"summary": "The valence offsets were compared with published measurements on 103 pairs, whatever face was measured, and the conduction offsets on 40, many of them derived from measured gaps. They were 0.91 and 0.93 eV off (root mean square). Half of the valence offsets were within 0.38 eV, but 19 missed by over 1 eV, and the worst by 3.9 eV. Sorted afterwards, those with a face that is said to be made neutral by a partly filled plane, or with a warning of a field, did no better than predicting no change, and those with a gap of over 6 eV were about 1.2 eV off. The work and the dipole are unchecked. About a fifth of the library was added after this comparison: most of its magnets, ordered alloys and semimetals, every crystal of over 24 atoms, and those with Pr, Nd or a noble gas.", "properties": {"valence offset": {"bar": "missed, with a mean error in a change of 0.92 eV, against a bar of 0.35 and 1.76 for predicting no change", "least_change_taken_as_resolved": "0.95 eV"}, "conduction offset": {"bar": "missed, with a mean error in a change of 0.70 eV, against a bar of 0.35 and 1.42 for predicting no change", "least_change_taken_as_resolved": "0.95 eV"}}}, "warnings": ["Nothing tests how far the two crystals would react in time, or whether this interface could be grown. Other faces, endings or oxygen contents can give very different values."], "substrate": {"formula": "TaBO4", "space_group": "I4_1/amd", "lattice_lengths_A": [6.203, 6.203, 5.486], "face": "(100)", "cells_in_the_ending": 1, "outer_planes_before_relaxing": "O₂, Ta₂B₂O₄ at 1.1 Å, O₂ at 2.2 Å", "on_the_relaxed_bare_face": "each element's outermost atom lies at a depth of 0.0 Å for O, 1.0 Å for B and 1.1 Å for Ta", "hse06_gap_eV": 5.29, "r2scan_rvv10_gap_without_spin_orbit_coupling_eV": 4.11, "spin_orbit_coupling_included": true, "bare_ionisation_energy_eV": 9.01, "bare_electron_affinity_eV": 3.71}, "film": {"formula": "GaS", "space_group": "P6_3/mmc", "lattice_lengths_A": [3.578, 3.578, 15.471], "face": "(0001)", "cells_in_the_ending": 1, "outer_planes_before_relaxing": "S, Ga at 1.1 Å", "on_the_relaxed_bare_face": "each element's outermost atom lies at a depth of 0.0 Å for S and 1.1 Å for Ga", "note": "The lattice lengths are the unstrained crystal's, and the bare levels the strained film's.", "hse06_gap_eV": 2.28, "r2scan_rvv10_gap_without_spin_orbit_coupling_eV": 1.82, "spin_orbit_coupling_included": true, "bare_ionisation_energy_eV": 6.08, "bare_electron_affinity_eV": 3.8}, "fit": "6 cells of GaS(0001) on 2 of TaBO₄(100), with [1-100] along [010], in 68.1 Å² and 216 atoms; the film is strained by +2.2% and +0.1% in the plane and −0.4% along its normal", "values": {"valence_offset_eV": 2.94, "conduction_offset_eV": -0.08, "work_of_separation_J_per_m2": 0.3, "shortest_distance_across_A": 3.08, "interface_dipole_eV": 0.01, "alignment": "between types I and II, as the two conduction edges are nearly level"}, "standard_errors": {}, "definitions": {"valence_offset_eV": "The film's valence edge less the substrate's.", "conduction_offset_eV": "The film's conduction edge less the substrate's.", "work_of_separation_J_per_m2": "The energy to part the interface into two relaxed slabs, with the film still strained.", "shortest_distance_across_A": "The shortest distance between an atom of the substrate and one of the film.", "interface_dipole_eV": "How far joining raises the film's levels against the substrate's, from where a common vacuum level puts them."}, "search": ["the learned potential PET-MAD, with D3's dispersion, relaxed 32 placings, and has a work of separation of 0.30 J/m² for this one", "TaBO₄ ends, before relaxing and in one cell of its face, in O₂, Ta₂B₂O₄ at 1.1 Å, O₂ at 2.2 Å", "GaS ends, before relaxing and in one cell of its face, in S, Ga at 1.1 Å"], "other_endings": [], "bonding": "shortest distance across 3.08 Å (S–O, the film's atom first); contacts within 1.17 times their covalent radii and 0.7 Å of both atoms' shortest: none", "structure": {"cell_A": [[0.0, 6.203, 0.0], [-10.973, 0.0, 0.0], [0.0, 0.0, 53.76]], "symbols": "O O Ta Ta B B O O O O O O O O Ta Ta B B O O O O O O O O Ta Ta B B O O O O O O O O Ta Ta B B O O O O O O O O Ta Ta B B O O O O O O O O Ta Ta B B O O O O O O O O Ta Ta B B O O O O O O O O Ta Ta B B O O O O O O O O Ta Ta B B O O O O O O O O Ta Ta B B O O O O O O O O Ta Ta B B O O O O O O O O Ta Ta B B O O O O O O S Ga Ga S S Ga Ga S S Ga Ga S S Ga Ga S S Ga Ga S S Ga Ga S S Ga Ga S S Ga Ga S S Ga Ga S S Ga Ga S S Ga Ga S S Ga Ga S S Ga Ga S S Ga Ga S S Ga Ga S S Ga Ga S S Ga Ga S S Ga Ga S", "substrate_atoms": 144, "positions_from_the_learned_potential_A": [[-1.08, 3.1, 6.75], [-0.29, 0.0, 6.75], [-4.2, 6.2, 7.88], [-2.65, 3.1, 7.88], [-5.51, 3.1, 7.7], [-1.35, 6.2, 7.71], [-4.49, 2.02, 7.7], [-2.37, 1.08, 7.7], [-4.49, 4.18, 7.69], [-2.37, 5.12, 7.7], [-0.46, 6.2, 8.98], [-0.91, 3.1, 8.98], [-3.72, 6.2, 9.83], [-3.14, 3.1, 9.83], [-1.36, 3.1, 10.95], [-5.5, 6.2, 10.95], [-2.75, 6.2, 10.95], [-4.11, 3.1, 10.95], [-1.79, 5.09, 10.96], [-5.06, 4.21, 10.96], [-1.79, 1.11, 10.96], [-5.06, 1.99, 10.96], [-3.15, 3.1, 12.06], [-3.7, 0.0, 12.06], [-0.96, 3.1, 12.94], [-0.41, 0.0, 12.94], [-4.11, 0.0, 14.05], [-2.74, 3.1, 14.05], [-5.49, 3.1, 14.05], [-1.37, 0.0, 14.05], [-4.53, 1.99, 14.05], [-2.33, 1.11, 14.05], [-4.53, 4.21, 14.05], [-2.33, 5.09, 14.05], [-0.41, 0.0, 15.16], [-0.96, 3.1, 15.16], [-3.7, 0.0, 16.04], [-3.15, 3.1, 16.04], [-1.37, 3.1, 17.15], [-5.49, 0.0, 17.15], [-2.74, 0.0, 17.15], [-4.11, 3.1, 17.15], [-1.78, 5.09, 17.15], [-5.08, 4.21, 17.15], [-1.78, 1.11, 17.15], [-5.08, 1.99, 17.15], [-3.15, 3.1, 18.26], [-3.7, 0.0, 18.26], [-0.96, 3.1, 19.14], [-0.41, 0.0, 19.14], [-4.1, 0.0, 20.25], [-2.76, 3.1, 20.25], [-5.49, 3.1, 20.24], [-1.37, 0.0, 20.24], [-4.54, 1.99, 20.24], [-2.32, 1.11, 20.24], [-4.54, 4.21, 20.25], [-2.32, 5.09, 20.25], [-0.4, 0.01, 21.37], [-0.98, 3.11, 21.37], [-3.65, 0.02, 22.22], [-3.2, 3.09, 22.22], [-1.45, 3.11, 23.31], [-5.41, 6.2, 23.31], [-2.77, 0.0, 23.48], [-4.09, 3.1, 23.48], [-1.75, 5.12, 23.47], [-5.11, 4.19, 23.47], [-1.75, 1.09, 23.53], [-5.11, 2.01, 23.52], [-3.04, 3.13, 24.45], [-3.82, 6.18, 24.45], [-6.57, 3.1, 6.75], [-5.78, 0.0, 6.75], [-9.69, 6.2, 7.88], [-8.14, 3.1, 7.88], [-0.02, 3.1, 7.7], [-6.83, 6.2, 7.71], [-9.97, 2.02, 7.7], [-7.85, 1.08, 7.7], [-9.98, 4.18, 7.69], [-7.85, 5.12, 7.7], [-5.95, 6.2, 8.98], [-6.4, 3.1, 8.98], [-9.2, 6.2, 9.83], [-8.63, 3.1, 9.83], [-6.85, 3.1, 10.95], [-0.01, 6.2, 10.95], [-8.23, 6.2, 10.95], [-9.6, 3.1, 10.95], [-7.28, 5.09, 10.96], [-10.55, 4.21, 10.96], [-7.28, 1.11, 10.96], [-10.55, 1.99, 10.96], [-8.64, 3.1, 12.06], [-9.19, 0.0, 12.06], [-6.45, 3.1, 12.94], [-5.9, 0.0, 12.94], [-9.6, 0.0, 14.05], [-8.23, 3.1, 14.05], [0.0, 3.1, 14.05], [-6.86, 0.0, 14.05], [-10.01, 1.99, 14.05], [-7.82, 1.11, 14.05], [-10.01, 4.21, 14.05], [-7.82, 5.09, 14.05], [-5.9, 0.0, 15.16], [-6.45, 3.1, 15.16], [-9.19, 0.0, 16.04], [-8.64, 3.1, 16.04], [-6.86, 3.1, 17.15], [0.0, 0.0, 17.15], [-8.23, 0.0, 17.15], [-9.6, 3.1, 17.15], [-7.27, 5.09, 17.15], [-10.56, 4.21, 17.15], [-7.27, 1.11, 17.15], [-10.56, 1.99, 17.15], [-8.64, 3.1, 18.26], [-9.19, 0.0, 18.26], [-6.45, 3.1, 19.14], [-5.9, 0.0, 19.14], [-9.59, 6.2, 20.25], [-8.24, 3.1, 20.25], [-0.0, 3.1, 20.24], [-6.85, 6.2, 20.24], [-10.02, 1.99, 20.25], [-7.81, 1.11, 20.25], [-10.03, 4.21, 20.24], [-7.81, 5.09, 20.24], [-5.88, 6.2, 21.37], [-6.46, 3.1, 21.37], [-9.14, 6.19, 22.22], [-8.69, 3.12, 22.22], [-6.94, 3.09, 23.31], [-10.89, 0.01, 23.31], [-8.26, 6.2, 23.48], [-9.57, 3.1, 23.48], [-7.24, 5.11, 23.53], [-10.6, 4.19, 23.53], [-7.24, 1.08, 23.47], [-10.6, 2.02, 23.47], [-8.52, 3.07, 24.45], [-9.31, 0.02, 24.45], [-8.76, 4.66, 47.01], [-10.59, 3.64, 45.95], [-10.59, 3.64, 43.5], [-8.76, 4.66, 42.45], [-10.59, 3.64, 39.29], [-8.76, 4.66, 38.24], [-8.76, 4.66, 35.8], [-10.59, 3.64, 34.74], [-8.76, 4.66, 31.58], [-10.59, 3.63, 30.53], [-10.58, 3.64, 28.08], [-8.75, 4.66, 27.07], [-1.45, 4.66, 47.01], [-3.28, 3.64, 45.95], [-3.27, 3.64, 43.5], [-1.45, 4.66, 42.45], [-3.27, 3.64, 39.29], [-1.44, 4.66, 38.24], [-1.45, 4.66, 35.8], [-3.27, 3.64, 34.74], [-1.44, 4.66, 31.58], [-3.27, 3.64, 30.51], [-3.27, 3.63, 28.06], [-1.43, 4.66, 27.02], [-10.59, 1.56, 47.01], [-1.45, 0.54, 45.95], [-1.44, 0.53, 43.5], [-10.59, 1.56, 42.45], [-1.44, 0.54, 39.29], [-10.59, 1.56, 38.24], [-10.59, 1.56, 35.8], [-1.44, 0.54, 34.74], [-10.59, 1.56, 31.58], [-1.44, 0.53, 30.53], [-1.44, 0.54, 28.09], [-10.6, 1.56, 27.03], [-5.1, 4.66, 47.01], [-6.93, 3.64, 45.95], [-6.93, 3.64, 43.5], [-5.1, 4.66, 42.45], [-6.93, 3.64, 39.29], [-5.1, 4.66, 38.24], [-5.1, 4.66, 35.8], [-6.93, 3.64, 34.74], [-5.1, 4.66, 31.58], [-6.93, 3.63, 30.53], [-6.93, 3.63, 28.09], [-5.11, 4.65, 27.03], [-3.28, 1.56, 47.01], [-5.1, 0.54, 45.95], [-5.1, 0.53, 43.5], [-3.28, 1.56, 42.45], [-5.1, 0.54, 39.29], [-3.27, 1.56, 38.24], [-3.27, 1.56, 35.8], [-5.1, 0.54, 34.74], [-3.27, 1.56, 31.58], [-5.1, 0.53, 30.53], [-5.1, 0.53, 28.08], [-3.27, 1.55, 27.07], [-6.93, 1.56, 47.01], [-8.76, 0.54, 45.95], [-8.76, 0.53, 43.5], [-6.93, 1.56, 42.45], [-8.76, 0.54, 39.29], [-6.93, 1.56, 38.24], [-6.93, 1.56, 35.8], [-8.76, 0.54, 34.74], [-6.93, 1.56, 31.58], [-8.76, 0.54, 30.52], [-8.76, 0.54, 28.07], [-6.92, 1.55, 27.02]], "relaxed_positions_A": [[-1.08, 3.1, 6.75], [-0.29, 0.0, 6.75], [-4.2, 6.2, 7.88], [-2.65, 3.1, 7.88], [-5.51, 3.1, 7.7], [-1.35, 6.2, 7.71], [-4.49, 2.02, 7.7], [-2.37, 1.08, 7.7], [-4.49, 4.18, 7.69], [-2.37, 5.12, 7.7], [-0.46, 6.2, 8.98], [-0.91, 3.1, 8.98], [-3.72, 6.2, 9.83], [-3.14, 3.1, 9.83], [-1.36, 3.1, 10.95], [-5.5, 6.2, 10.95], [-2.75, 6.2, 10.95], [-4.11, 3.1, 10.95], [-1.79, 5.09, 10.96], [-5.06, 4.21, 10.96], [-1.79, 1.11, 10.96], [-5.06, 1.99, 10.96], [-3.15, 3.1, 12.06], [-3.7, 0.0, 12.06], [-0.96, 3.1, 12.94], [-0.41, 0.0, 12.94], [-4.11, 0.0, 14.05], [-2.74, 3.1, 14.05], [-5.49, 3.1, 14.05], [-1.37, 0.0, 14.05], [-4.53, 1.99, 14.05], [-2.33, 1.11, 14.05], [-4.53, 4.21, 14.05], [-2.33, 5.09, 14.05], [-0.41, 0.0, 15.16], [-0.96, 3.1, 15.16], [-3.7, 0.0, 16.04], [-3.15, 3.1, 16.04], [-1.37, 3.1, 17.15], [-5.49, 0.0, 17.15], [-2.74, 0.0, 17.15], [-4.11, 3.1, 17.15], [-1.78, 5.09, 17.15], [-5.08, 4.21, 17.15], [-1.78, 1.11, 17.15], [-5.08, 1.99, 17.15], [-3.15, 3.1, 18.26], [-3.7, 0.0, 18.26], [-0.96, 3.1, 19.14], [-0.41, 0.0, 19.14], [-4.1, 0.0, 20.25], [-2.75, 3.1, 20.25], [-5.49, 3.1, 20.25], [-1.37, 0.0, 20.25], [-4.54, 1.99, 20.25], [-2.32, 1.11, 20.24], [-4.54, 4.21, 20.25], [-2.32, 5.09, 20.25], [-0.39, 0.0, 21.37], [-0.98, 3.1, 21.37], [-3.65, 0.02, 22.22], [-3.2, 3.09, 22.22], [-1.45, 3.11, 23.33], [-5.41, 6.2, 23.32], [-2.77, 0.0, 23.48], [-4.09, 3.1, 23.48], [-1.74, 5.12, 23.47], [-5.12, 4.18, 23.47], [-1.74, 1.09, 23.52], [-5.12, 2.02, 23.52], [-3.04, 3.13, 24.44], [-3.82, 6.18, 24.44], [-6.57, 3.1, 6.75], [-5.78, 0.0, 6.75], [-9.69, 6.2, 7.88], [-8.14, 3.1, 7.88], [-0.02, 3.1, 7.7], [-6.83, 6.2, 7.71], [-9.97, 2.02, 7.7], [-7.85, 1.08, 7.7], [-9.98, 4.18, 7.69], [-7.85, 5.12, 7.7], [-5.95, 6.2, 8.98], [-6.4, 3.1, 8.98], [-9.2, 6.2, 9.83], [-8.63, 3.1, 9.83], [-6.85, 3.1, 10.95], [-0.01, 6.2, 10.95], [-8.23, 6.2, 10.95], [-9.6, 3.1, 10.95], [-7.28, 5.09, 10.96], [-10.55, 4.21, 10.96], [-7.28, 1.11, 10.96], [-10.55, 1.99, 10.96], [-8.64, 3.1, 12.06], [-9.19, 0.0, 12.06], [-6.45, 3.1, 12.94], [-5.9, 0.0, 12.94], [-9.6, 0.0, 14.05], [-8.23, 3.1, 14.05], [0.0, 3.1, 14.05], [-6.86, 0.0, 14.05], [-10.01, 1.99, 14.05], [-7.82, 1.11, 14.05], [-10.01, 4.21, 14.05], [-7.82, 5.09, 14.05], [-5.9, 0.0, 15.16], [-6.45, 3.1, 15.16], [-9.19, 0.0, 16.04], [-8.64, 3.1, 16.04], [-6.86, 3.1, 17.15], [0.0, 0.0, 17.15], [-8.23, 0.0, 17.15], [-9.6, 3.1, 17.15], [-7.27, 5.09, 17.15], [-10.56, 4.21, 17.15], [-7.27, 1.11, 17.15], [-10.56, 1.99, 17.15], [-8.64, 3.1, 18.26], [-9.19, 0.0, 18.26], [-6.45, 3.1, 19.14], [-5.9, 0.0, 19.14], [-9.59, 6.2, 20.25], [-8.24, 3.1, 20.25], [-0.0, 3.1, 20.25], [-6.85, 6.2, 20.25], [-10.02, 1.99, 20.25], [-7.81, 1.11, 20.25], [-10.02, 4.21, 20.25], [-7.81, 5.09, 20.25], [-5.88, 6.2, 21.37], [-6.47, 3.1, 21.37], [-9.14, 6.19, 22.22], [-8.69, 3.12, 22.22], [-6.93, 3.09, 23.33], [-10.9, 0.01, 23.33], [-8.25, 6.2, 23.48], [-9.58, 3.1, 23.48], [-7.23, 5.12, 23.52], [-10.6, 4.19, 23.52], [-7.23, 1.08, 23.47], [-10.6, 2.02, 23.47], [-8.52, 3.07, 24.44], [-9.31, 0.02, 24.44], [-8.76, 4.66, 47.01], [-10.59, 3.64, 45.95], [-10.59, 3.64, 43.5], [-8.76, 4.66, 42.45], [-10.59, 3.64, 39.29], [-8.76, 4.66, 38.24], [-8.76, 4.66, 35.8], [-10.59, 3.64, 34.74], [-8.76, 4.66, 31.58], [-10.59, 3.64, 30.54], [-10.59, 3.64, 28.1], [-8.75, 4.66, 27.07], [-1.45, 4.66, 47.01], [-3.28, 3.64, 45.95], [-3.27, 3.64, 43.5], [-1.45, 4.66, 42.45], [-3.27, 3.64, 39.29], [-1.45, 4.66, 38.24], [-1.45, 4.66, 35.8], [-3.27, 3.64, 34.74], [-1.44, 4.66, 31.58], [-3.27, 3.64, 30.52], [-3.27, 3.63, 28.07], [-1.43, 4.67, 27.02], [-10.59, 1.56, 47.01], [-1.45, 0.54, 45.95], [-1.45, 0.53, 43.5], [-10.59, 1.56, 42.45], [-1.45, 0.54, 39.29], [-10.59, 1.56, 38.24], [-10.59, 1.56, 35.8], [-1.45, 0.54, 34.74], [-10.59, 1.56, 31.58], [-1.44, 0.53, 30.54], [-1.44, 0.54, 28.11], [-10.61, 1.57, 27.03], [-5.11, 4.66, 47.01], [-6.93, 3.64, 45.95], [-6.93, 3.64, 43.5], [-5.1, 4.66, 42.45], [-6.93, 3.64, 39.29], [-5.1, 4.66, 38.24], [-5.1, 4.66, 35.8], [-6.93, 3.64, 34.74], [-5.1, 4.66, 31.58], [-6.93, 3.63, 30.54], [-6.94, 3.63, 28.11], [-5.12, 4.65, 27.03], [-3.28, 1.56, 47.01], [-5.11, 0.54, 45.95], [-5.1, 0.53, 43.5], [-3.28, 1.56, 42.45], [-5.1, 0.54, 39.29], [-3.27, 1.56, 38.24], [-3.27, 1.56, 35.8], [-5.1, 0.54, 34.74], [-3.27, 1.56, 31.58], [-5.11, 0.53, 30.54], [-5.1, 0.53, 28.1], [-3.27, 1.54, 27.07], [-6.93, 1.56, 47.01], [-8.76, 0.54, 45.95], [-8.76, 0.53, 43.5], [-6.93, 1.56, 42.45], [-8.76, 0.54, 39.29], [-6.93, 1.56, 38.24], [-6.93, 1.56, 35.8], [-8.76, 0.54, 34.74], [-6.93, 1.56, 31.58], [-8.76, 0.54, 30.52], [-8.76, 0.54, 28.07], [-6.91, 1.56, 27.02]], "largest_force_eV_per_A": 0.038}, "run_times": ["structure search with the learned potential PET-MAD and D3 (216 atoms): 638 s on 16 vCPUs (AMD EPYC).", "r²SCAN+rVV10 potentials and edges of a bulk crystal in our DFT code, 2 runs (8 to 12 atoms): 5 to 7 s each on 16 vCPUs (AMD EPYC).", "HSE06 band edges of a bulk crystal in our DFT code, 2 runs (8 to 12 atoms): 5 to 8 s each on 16 vCPUs (AMD EPYC).", "r²SCAN+rVV10 relaxation of a slab in our DFT code, 3 runs (72 to 216 atoms): 138 to 1,161 s each on 16 vCPUs (Intel Xeon).", "r²SCAN+rVV10 single point of a slab in our DFT code, 3 runs (72 to 216 atoms): 48 to 248 s each on 16 vCPUs (Intel Xeon)."]}